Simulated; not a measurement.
{"formula": "K8BeZr6Cl20", "space_group": "Fm-3m", "property": "Bader charges", "method": {"name": "r²SCAN+rVV10, with Bader's analysis of the density", "program": "our DFT code", "known_error": "In our tests on over 100 crystals, our DFT code's and VASP's mean charges of an element differed by 0.01 e in the median, and by about 0.3 e at most, in perchlorates, where our DFT code's match a calculation with all the electrons."}, "notes": ["Sites are numbered by element in the order of the structure's list, and are given only where an element's atoms differ by 0.05 e or more.", "A Bader charge is not an oxidation state: in a salt it's usually smaller, and in an alloy it also counts how the atoms share the space.", "Our own script averages the atoms' charges, and gives any maximum of the density on a bond between two like atoms of a non-metal or metalloid to those atoms.", "The remaining notes are on the crystal's structure and ground state.", "The gap of a halide in r²SCAN+rVV10 is typically 25 to 35% too narrow, by our tests."], "structure": {"cell": {"a": 15.4}, "sites": [["K", "32f", 0.3597, 0.3597, 0.3597], ["Be", "4a", 0, 0, 0], ["Zr", "24e", 0.1516, 0, 0], ["Cl", "8c", 0.25, 0.25, 0.25], ["Cl", "24e", 0.3241, 0, 0], ["Cl", "48h", 0, 0.1679, 0.1679]], "relaxed_in": "r²SCAN+rVV10", "starting_structure": "a guess, made by putting other elements into another crystal's structure, and relaxing or resizing it with learned potentials"}, "values": {"mean_charges_e": {"K": 0.87, "Be": -1.37, "Zr": 1.65, "Cl": -0.77}, "charges_of_unlike_sites_e": {"Cl1": -0.84, "Cl2": -0.79, "Cl3": -0.75}, "mean_basin_volumes_Å3": {"K": 21.6, "Be": 13.7, "Zr": 14.5, "Cl": 31.9}}, "ground_state": {"method": "r²SCAN+rVV10", "program": "our DFT code", "energy_above_hull_meV_per_atom": 0, "magnetic_order": "none"}, "run_times": {"this_property": ["Our DFT code, r²SCAN+rVV10 single point with Bader charges (35 atoms, 4×4×4 k-mesh): 14 s on 16 vCPUs (AMD EPYC)."]}}